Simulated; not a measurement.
{"formula": "Fr2KRuF6", "space_group": "Fm-3m", "property": "effective masses", "method": {"name": "r²SCAN without spin–orbit coupling or phonons, as the bare bands' conductivity masses, averaged over each edge's carriers at 300 K", "program": "The DFT code and BoltzTraP2 26.3.1"}, "notes": ["The distance to the next band is the least at one k-point, among the states within 0.1 eV of the edge.", "The masses are averaged over magnetic domains.", "A density-of-states mass is that of one band with both spins which would hold as many carriers.", "Spin–orbit coupling on its heavy atoms can change the masses markedly.", "The moments are held in their order, which a real crystal may have lost at 300 K. Another order, even of nearly the same energy, can halve or double a heavy mass.", "The remaining notes are on the crystal's structure and ground state.", "Nearly all the compounds of Fr from which the hull is built are copies of like elements' compounds, so a missing competing phase is likelier than usual.", "The magnetic orders were compared without spin–orbit coupling, which is strong on Ru, and can change which is lowest.", "r²SCAN can choose the wrong magnetic order, or give one to a crystal that really has none."], "caution": "Some of these results are doubtful; see the notes after them.", "structure": {"cell": {"a": 9.189}, "sites": [["Fr", "8c", 0.25, 0.25, 0.25], ["K", "4a", 0, 0, 0], ["Ru", "4b", 0.5, 0.5, 0.5], ["F", "24e", 0.2811, 0, 0]], "relaxed_in": "r²SCAN", "starting_structure": "a guess, made by putting other elements into another crystal's structure, with its cell estimated from like compounds, by learned potentials and a fit to DFT's volumes"}, "values": {"electron_mass_mₑ": 16, "electron_density_of_states_mass_mₑ": 6.7, "effective_density_of_conduction_states_at_300_K_per_cm3": 4.3e+20, "conduction_bottom_at": "X", "distance_to_the_next_conduction_band_of_its_spin_eV": 1.69, "distance_to_the_conduction_bottom_of_the_other_spin_eV": 1.55, "hole_mass_mₑ": 35, "hole_density_of_states_mass_mₑ": 24, "effective_density_of_valence_states_at_300_K_per_cm3": 3e+21, "valence_top_at": "X", "distance_to_the_next_valence_band_of_its_spin_eV": 0.0, "distance_to_the_valence_top_of_the_other_spin_eV": 0.37}, "ground_state": {"method": "r²SCAN", "program": "dft", "energy_above_hull_meV_per_atom": 0, "magnetic_order": "ferromagnetic", "kind_of_order_is_decided_in_this_method": false}, "notes_on_the_results": {"notes": ["The valence band comes within 0.02 eV of its top at X too.", "The gap of these bands, 0.81 eV, is well under HSE06's, 2.66, so their edges may be other states than the real ones, or have other shapes.", "The remaining notes are on the crystal's structure and ground state.", "The magnetic order is undecided, since the lowest states are too close to rank with confidence.", "A distortion to a lower symmetry strains the crystal by up to 0.9% and shifts atoms by up to 0.03 Å, which is averaged out in the structure that is given.", "Without a U, the gap in r²SCAN of a compound with moments on an open d shell can be several times too narrow."], "on_the_method": {"known_error": "We have no test on magnets or on bands as narrow as its electrons' and holes', whose masses depend strongly on the functional, and whose real carriers often hop as small polarons."}}, "run_times": {"this_property": ["r²SCAN single point with band energies, 4 runs (10 atoms, 200 k-points, spin-polarised): from 12 s (bands at 40 k-points) to 24 s (bands at 320 k-points) on 16 vCPUs (AMD EPYC), summing to 71 s.", "r²SCAN single point with band energies (10 atoms, 200 k-points, bands at 1 k-point, spin-polarised): 30 s on 4 vCPUs (Intel Xeon).", "BoltzTraP2, band interpolation and Boltzmann transport (10 atoms, 5 bands, 73 irreducible k-points): 4 s on 4 vCPUs (AMD EPYC).", "Together these used 21 vCPU-minutes."]}}